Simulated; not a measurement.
{"formula": "SrSn4(PO4)6", "space_group": "R-3", "property": "band gap", "method": {"name": "HSE06, without phonons or spin–orbit coupling, but for the values that name the coupling", "program": "dft"}, "notes": ["The change that spin–orbit coupling makes to the gap is from HSE06 made self-consistent with it."], "structure": {"cell": {"a": 8.338, "c": 23.307}, "sites": [["Sr", "3a", 0, 0, 0], ["Sn", "6c", 0, 0, 0.1481], ["Sn", "6c", 0, 0, 0.3493], ["P", "18f", 0.0011, 0.2901, 0.7488], ["O", "18f", 0.009, 0.8023, 0.194], ["O", "18f", 0.0349, 0.2001, 0.0889], ["O", "18f", 0.0846, 0.2255, 0.3994], ["O", "18f", 0.0895, 0.2326, 0.7007]], "relaxed_in": "r²SCAN", "starting_structure": "a guess, made by putting other elements into another crystal's structure, and relaxing or resizing it with learned potentials"}, "values": {"band_gap_eV": 5.81, "gap_type": "direct", "valence_top_at": "Γ", "conduction_bottom_at": "Γ", "least_direct_gap_eV": 5.81, "band_gap_with_spin_orbit_eV": 5.81, "least_direct_gap_with_spin_orbit_eV": 5.81}, "ground_state": {"method": "r²SCAN", "program": "dft", "energy_above_hull_meV_per_atom": 0, "band_gap_eV": 4.62, "band_gap_with_spin_orbit_eV": 4.62, "magnetic_order": "none"}, "notes_on_the_results": {"on_the_method": {"known_error": "In our tests on crystals other than halides to which it gave 4 to 6 eV, HSE06 missed 14 measured band gaps by 0.4 eV on average, nearly always too narrow, and 28 edges of absorption by as much, either way."}}, "run_times": {"this_property": ["HSE06 single point with band energies, 2 runs (35 atoms): 22 s (2×2×2 k-mesh, bands at 1 k-point) and 36 s (16 k-points, bands at 2 k-points) on 16 vCPUs (AMD EPYC).", "HSE06+SOC single point with band energies (35 atoms, 2×2×2 k-mesh, bands at 1 k-point): 95 s on 32 vCPUs (AMD EPYC).", "Together these used 66 vCPU-minutes."]}}